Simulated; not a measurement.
{"formula": "BaNi2Sn", "space_group": "Pmmn", "property": "magnetic ground state among collinear orders", "method": {"name": "r²SCAN", "program": "dft", "known_error": "On metals of V to Ni other than oxides and halides in our tests, it told rightly whether a magnet has a net moment or is an antiferromagnet in 82 of 96, made strong magnets' net moments 14% too large on average, and gave moments to 13 of 22 that have no magnetic order. Its competing phases and elements may have used any of our builds. Put on one zero, their energies agreed within 0.13 meV per atom in nine of ten, but about one magnetic run in fifty ended in another state."}, "notes": ["The moments are spins alone, and a site's is that within a sphere whose radius is about 0.4 of its atom's shortest bond.", "The values with spin–orbit coupling rest on a further run, with no atom moved and the spins started along c. All the others leave it out.", "The polarisation is averaged over about 0.1 eV."], "caution": "Some of these results are doubtful; see the notes after them.", "values": {"magnetic_order": "ferromagnetic", "kind_of_order_is_decided_in_this_method": false, "net_moment_μB_per_formula_unit": 0.14, "magnetisation_T": 0.017, "site_moments_μB": {"Ni": 0.06}, "spin_polarisation_at_fermi_level_percent": 20, "with_spin_orbit": {"net_spin_moment_μB_per_formula_unit": 0.19}, "without_it_on_the_same_k_points": {"net_spin_moment_μB_per_formula_unit": 0.19}, "list_of_orders": [{"order": "parallel spins", "energy_meV_per_magnetic_atom": 0}, {"order": "no moments", "energy_meV_per_magnetic_atom": 0.9}]}, "structure": {"origin_choice": 2, "cell": {"a": 4.39, "b": 6.965, "c": 6.078}, "sites": [["Ba", "2a", 0.25, 0.25, 0.13], ["Ni", "4e", 0.25, 0.0661, 0.5853], ["Sn", "2b", 0.25, 0.75, 0.3699]], "relaxed_in": "r²SCAN", "starting_structure": "a guess, made by putting other elements into a known structure and scaling its cell"}, "ground_state": {"method": "r²SCAN", "program": "dft", "energy_above_hull_meV_per_atom": 113}, "notes_on_the_results": {"notes": ["By their coarse meshes of k-points, the list's energies can be several meV off.", "The magnetic order is undecided, since the lowest states are too close to rank with confidence. The values are for one of them. DFT often gives a metal weak moments that the real one lacks, so this one's may not be real.", "No state is clearly lower than this one, of those found from seven collinear starts. The list's distances and energies, per Ni, are from rougher runs with fewer k-points, on the structure relaxed from parallel spins. With the two compared states relaxed and with the full k-points, the best other state lies 0.5 meV per Ni higher. One rougher run, whose opposed spins are slight within the atomic spheres, ended 0.3 meV per Ni above parallel spins, and isn't counted among the other states.", "Its states at the Fermi level have no value with spin–orbit coupling, since the ground state and the further runs with it and without it don't all have the same net moment, which may or may not be the coupling's doing."]}}